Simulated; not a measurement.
{"material": "P-4m2 CdZnTe₂(100) [zincblende (110)] on Pnma LaYO₃(001)", "family": "junctions of semiconductors and insulators", "design": {"substrate": "LaYO3", "film": "CdZnTe2", "fit": 1}, "method": "One abrupt interface between two stoichiometric slabs in vacuum, at 0 K, with the film strained to the substrate. Indices are on the axes of each space group's standard setting. Each crystal was relaxed beforehand in r²SCAN+rVV10 in VASP. The learned potential PET-MAD ranked its faces and endings, and with D3 chose the arrangement, and but for magnetic metals and some other magnets set the film's thinning and inner displacements and each slab's far face, which DFT holds as they are. r²SCAN+rVV10 in our DFT code (PAW, 480 eV, dipole correction) relaxed up to 6 Å on each side of the interface, and the same atoms of each slab alone, for up to three pairs of endings. The values are those of the pair with the highest work of separation less the cost of its two cuts, which is the potential's less what the bare slabs gain in DFT. That pair's bare substrate is then looked up in a table, made once beforehand, of the slabs that this library's calculations relaxed for the same cut of that face. The lowest in the same cell and on the same k-mesh is taken, unless one on another mesh, or in a smaller cell that tiles this one, is clearly lower. Any with more paired anions is passed over. The table's slab is run as it stands, in this cell and on this k-mesh, and here it's 0.09 J/m² lower than the search's own. So the work of separation, the substrate's bare levels and the dipole are that slab's. The bare film is the search's own, and may not be its lowest. The field that carries the joined cell's band edges to the interface is still fitted with the search's own slab. Band edges are those of the unstrained bulk crystals in HSE06, plus any spin–orbit shift, lined up by the atoms' potentials in each slab's middle, and followed to the interface along any field there. The spin–orbit shifts of LaYO₃ and CdZnTe₂ are from r²SCAN in VASP.", "check_against_measurements": {"summary": "The valence offsets were compared with published measurements on 103 pairs, whatever face was measured, and the conduction offsets on 40, many of them derived from measured gaps. They were 0.91 and 0.93 eV off (root mean square). Half of the valence offsets were within 0.38 eV, but 19 missed by over 1 eV, and the worst by 3.9 eV. Sorted afterwards, those with a face that is said to be made neutral by a partly filled plane, or with a warning of a field, did no better than predicting no change, and those with a gap of over 6 eV were about 1.2 eV off. The work and the dipole are unchecked. About a fifth of the library was added after this comparison: most of its magnets, ordered alloys and semimetals, every crystal of over 24 atoms, and those with Pr, Nd or a noble gas.", "properties": {"valence offset": {"bar": "missed, with a mean error in a change of 0.92 eV, against a bar of 0.35 and 1.76 for predicting no change", "least_change_taken_as_resolved": "0.95 eV"}, "conduction offset": {"bar": "missed, with a mean error in a change of 0.70 eV, against a bar of 0.35 and 1.42 for predicting no change", "least_change_taken_as_resolved": "0.95 eV"}}}, "warnings": ["Under this face, CdZnTe₂'s ordered cell has planes with unlike shares of Cd and Zn, where a random alloy's are alike. So its bare levels and the values belong to this ordering and ending, and needn't be the alloy's.", "CdZnTe₂ is a small ordered cell, which stands for a crystal whose mixed atoms are usually disordered. Its gap and band edges may differ from a random one's by a few tenths of an eV.", "Nothing tests how far the two crystals would react in time, or whether this interface could be grown. Other faces, endings or oxygen contents can give very different values."], "caution": "Some of these results are doubtful; see the notes after them.", "substrate": {"formula": "LaYO3", "space_group": "Pnma", "lattice_lengths_A": [6.075, 8.487, 5.868], "face": "(001)", "cells_in_the_ending": 1, "outer_planes_before_relaxing": "O₂, O at 0.4 Å, La₂Y₂ at 1.1 Å, O at 1.9 Å", "on_the_relaxed_bare_face": "each element's outermost atom lies at a depth of 0.0 Å for O, 0.5 Å for La and 0.8 Å for Y", "hse06_gap_eV": 6.29, "r2scan_rvv10_gap_without_spin_orbit_coupling_eV": 4.99, "spin_orbit_coupling_included": true, "bare_ionisation_energy_eV": 6.18, "bare_electron_affinity_eV": -0.12}, "film": {"formula": "CdZnTe2", "space_group": "P-4m2", "lattice_lengths_A": [4.431, 4.431, 6.381], "face": "(100)", "cells_in_the_ending": 1, "outer_planes_before_relaxing": "ZnTe, CdTe at 2.2 Å", "on_the_relaxed_bare_face": "each element's outermost atom lies at a depth of 0.0 Å for Te, 0.9 Å for Zn and 2.4 Å for Cd", "note": "The lattice lengths are the unstrained crystal's, and the bare levels the strained film's.", "hse06_gap_eV": 1.53, "r2scan_rvv10_gap_without_spin_orbit_coupling_eV": 1.36, "spin_orbit_coupling_included": true, "bare_ionisation_energy_eV": 5.36, "bare_electron_affinity_eV": 3.83}, "fit": "2 cells of CdZnTe₂(100) on 1 of LaYO₃(001), with [001] along [100], in 51.6 Å² and 110 atoms; the film is strained by −4.2% and −4.8% in the plane and +4.4% along its normal", "values": {"valence_offset_eV": 1.95, "conduction_offset_eV": -2.81, "work_of_separation_J_per_m2": 1.08, "shortest_distance_across_A": 1.94, "interface_dipole_eV": 1.13, "alignment": "straddling (type I), with the lower conduction edge in CdZnTe₂ and the higher valence edge in CdZnTe₂"}, "standard_errors": {}, "definitions": {"valence_offset_eV": "The film's valence edge less the substrate's.", "conduction_offset_eV": "The film's conduction edge less the substrate's.", "work_of_separation_J_per_m2": "The energy to part the interface into two relaxed slabs, with the film still strained.", "shortest_distance_across_A": "The shortest distance between an atom of the substrate and one of the film.", "interface_dipole_eV": "How far joining raises the film's levels against the substrate's, from where a common vacuum level puts them."}, "search": ["the learned potential PET-MAD, with D3's dispersion, relaxed 32 placings of 2 pairs of endings, and has a work of separation of 1.25 J/m² for this one, against its own bare slabs", "LaYO₃ ends, before relaxing and in one cell of its face, in O₂, O at 0.4 Å, La₂Y₂ at 1.1 Å, O at 1.9 Å", "CdZnTe₂ ends, before relaxing and in one cell of its face, in ZnTe, CdTe at 2.2 Å", "CdZnTe₂'s indices are on its ordered cell's axes, and its (100) is the (110) face of its parent zincblende"], "other_endings": ["with CdZnTe₂ ending in CdTe, ZnTe at 2.2 Å, the search's own cells rank 0.04 J/m² behind in the same DFT, and that pair was taken no further"], "bonding": "shortest distance across 1.94 Å (Zn–O, the film's atom first); contacts within 1.17 times their covalent radii and 0.7 Å of both atoms' shortest: Zn–O 3.9 per nm² at 1.94 Å, Te–La 3.9 per nm² at 3.44–3.51 Å, Te–Y 7.8 per nm² at 3.53–3.66 Å", "structure": {"cell_A": [[6.075, 0.0, 0.0], [0.0, 8.487, 0.0], [0.0, 0.0, 56.0]], "symbols": "O O O La Y Y La O O O O O O La Y Y La O O O O O O La Y Y La O O O O O O La Y Y La O O O O O O La Y Y La O O O O O O La Y Y La O O O O O O La Y Y La O O O Cd Te Zn Te Cd Te Zn Te Cd Te Zn Te Cd Te Zn Te Cd Te Zn Te Cd Te Zn Te Cd Te Zn Te Cd Te Zn Te Cd Te Zn Te Cd Te Zn Te", "substrate_atoms": 70, "positions_from_the_learned_potential_A": [[2.26, 4.06, 6.96], [2.26, 0.18, 6.96], [0.55, 6.37, 7.37], [3.26, 2.12, 7.67], [0.22, 8.47, 7.82], [0.23, 4.27, 7.82], [2.94, 6.37, 7.49], [5.65, 2.12, 7.96], [4.31, 4.89, 8.86], [4.3, 7.84, 8.85], [1.01, 4.53, 9.78], [1.01, 8.21, 9.78], [2.72, 2.12, 9.9], [5.75, 6.36, 10.54], [3.07, 8.47, 10.64], [3.07, 4.26, 10.64], [0.36, 2.12, 10.81], [3.39, 6.37, 11.42], [4.9, 3.66, 11.79], [4.9, 0.59, 11.79], [1.86, 3.66, 12.48], [1.86, 0.59, 12.48], [0.36, 6.37, 12.84], [3.34, 2.12, 13.51], [0.0, 0.0, 13.6], [0.0, 4.24, 13.6], [2.74, 6.37, 13.69], [5.71, 2.12, 14.36], [4.22, 4.83, 14.73], [4.22, 7.9, 14.73], [1.18, 4.83, 15.41], [1.18, 7.9, 15.41], [2.67, 2.12, 15.77], [5.77, 6.37, 16.44], [3.04, 0.0, 16.54], [3.04, 4.24, 16.54], [0.3, 2.12, 16.63], [3.4, 6.37, 17.3], [4.9, 3.66, 17.66], [4.9, 0.59, 17.66], [1.86, 3.66, 18.34], [1.86, 0.59, 18.34], [0.36, 6.37, 18.71], [3.34, 2.12, 19.38], [0.0, 0.0, 19.47], [0.0, 4.24, 19.47], [2.74, 6.37, 19.56], [5.71, 2.12, 20.23], [4.22, 4.83, 20.6], [4.22, 7.9, 20.6], [1.31, 4.86, 21.2], [1.3, 7.88, 21.2], [2.7, 2.12, 21.75], [5.79, 6.36, 22.25], [3.06, 8.48, 22.43], [3.06, 4.24, 22.43], [0.25, 2.11, 22.5], [3.35, 6.36, 23.24], [5.22, 4.11, 23.16], [5.22, 0.13, 23.16], [1.99, 3.73, 24.44], [1.98, 0.53, 24.43], [0.43, 6.36, 24.64], [3.16, 2.12, 25.73], [6.0, 8.48, 25.17], [6.0, 4.23, 25.16], [2.83, 6.35, 25.41], [5.29, 2.12, 24.97], [4.08, 4.5, 26.37], [4.07, 8.22, 26.37], [2.45, 2.1, 48.29], [3.98, 4.22, 49.04], [4.95, 4.22, 46.62], [0.4, 2.1, 46.5], [1.98, 2.09, 44.24], [3.74, 4.21, 44.24], [5.03, 4.22, 41.92], [0.44, 2.09, 41.92], [1.98, 2.09, 39.61], [3.74, 4.21, 39.61], [5.03, 4.22, 37.3], [0.44, 2.09, 37.3], [1.98, 2.09, 34.99], [3.74, 4.21, 34.99], [5.04, 4.2, 32.71], [0.47, 2.1, 32.65], [1.87, 2.1, 30.25], [3.72, 4.19, 30.4], [4.92, 4.4, 28.12], [0.42, 2.11, 27.89], [2.45, 6.35, 48.29], [3.98, 8.47, 49.04], [4.95, 8.47, 46.62], [0.4, 6.34, 46.5], [1.98, 6.33, 44.24], [3.74, 8.46, 44.24], [5.03, 8.46, 41.92], [0.44, 6.34, 41.92], [1.98, 6.33, 39.61], [3.74, 8.46, 39.61], [5.03, 8.46, 37.3], [0.44, 6.34, 37.3], [1.98, 6.33, 34.99], [3.74, 8.46, 34.99], [5.04, 0.0, 32.71], [0.42, 6.34, 32.69], [1.98, 6.35, 30.44], [3.72, 0.01, 30.41], [4.91, 8.31, 28.12], [0.64, 6.36, 28.01]], "relaxed_positions_A": [[2.26, 4.06, 6.96], [2.26, 0.18, 6.96], [0.55, 6.37, 7.37], [3.26, 2.12, 7.67], [0.22, 8.47, 7.82], [0.23, 4.27, 7.82], [2.94, 6.37, 7.49], [5.65, 2.12, 7.96], [4.31, 4.89, 8.86], [4.3, 7.84, 8.85], [1.01, 4.53, 9.78], [1.01, 8.21, 9.78], [2.72, 2.12, 9.9], [5.75, 6.36, 10.54], [3.07, 8.47, 10.64], [3.07, 4.26, 10.64], [0.36, 2.12, 10.81], [3.39, 6.37, 11.42], [4.9, 3.66, 11.79], [4.9, 0.59, 11.79], [1.86, 3.66, 12.48], [1.86, 0.59, 12.48], [0.36, 6.37, 12.84], [3.34, 2.12, 13.51], [0.0, 0.0, 13.6], [0.0, 4.24, 13.6], [2.74, 6.37, 13.69], [5.71, 2.12, 14.36], [4.22, 4.83, 14.73], [4.22, 7.9, 14.73], [1.18, 4.83, 15.41], [1.18, 7.9, 15.41], [2.67, 2.12, 15.77], [5.77, 6.37, 16.44], [3.04, 0.0, 16.54], [3.04, 4.24, 16.54], [0.3, 2.12, 16.63], [3.4, 6.37, 17.3], [4.9, 3.66, 17.66], [4.9, 0.59, 17.66], [1.86, 3.66, 18.34], [1.86, 0.59, 18.34], [0.36, 6.37, 18.71], [3.34, 2.12, 19.38], [0.0, 0.0, 19.47], [0.0, 4.24, 19.47], [2.74, 6.37, 19.56], [5.71, 2.12, 20.23], [4.22, 4.83, 20.6], [4.22, 7.9, 20.6], [1.3, 4.84, 21.21], [1.3, 7.89, 21.21], [2.72, 2.12, 21.76], [5.79, 6.36, 22.25], [3.06, 8.49, 22.43], [3.06, 4.24, 22.43], [0.27, 2.12, 22.49], [3.35, 6.36, 23.24], [5.21, 4.1, 23.17], [5.21, 0.14, 23.17], [1.97, 3.73, 24.43], [1.97, 0.52, 24.42], [0.42, 6.36, 24.65], [3.15, 2.12, 25.72], [5.99, 8.49, 25.16], [5.99, 4.24, 25.16], [2.83, 6.36, 25.41], [5.3, 2.12, 24.99], [4.07, 4.49, 26.4], [4.06, 8.23, 26.39], [2.44, 2.12, 48.34], [3.97, 4.24, 49.09], [4.95, 4.24, 46.66], [0.4, 2.12, 46.55], [1.97, 2.11, 44.28], [3.73, 4.23, 44.28], [5.03, 4.23, 41.97], [0.44, 2.11, 41.97], [1.97, 2.11, 39.66], [3.73, 4.23, 39.66], [5.03, 4.23, 37.34], [0.44, 2.11, 37.34], [1.97, 2.11, 35.03], [3.73, 4.23, 35.03], [5.03, 4.21, 32.72], [0.47, 2.11, 32.7], [1.87, 2.11, 30.29], [3.71, 4.2, 30.43], [4.92, 4.38, 28.13], [0.43, 2.11, 27.94], [2.44, 6.36, 48.34], [3.97, 8.48, 49.09], [4.95, 8.48, 46.66], [0.4, 6.36, 46.55], [1.97, 6.35, 44.28], [3.73, 8.47, 44.28], [5.03, 8.48, 41.97], [0.44, 6.35, 41.97], [1.97, 6.35, 39.66], [3.73, 8.47, 39.66], [5.03, 8.48, 37.34], [0.44, 6.35, 37.34], [1.97, 6.35, 35.03], [3.73, 8.47, 35.03], [5.03, 0.01, 32.72], [0.42, 6.35, 32.73], [1.97, 6.35, 30.45], [3.71, 0.01, 30.43], [4.92, 8.33, 28.13], [0.62, 6.36, 28.04]], "largest_force_eV_per_A": 0.053}, "notes_on_the_results": {"warnings": ["The method joins the film to the table's slab again only where under 0.5 J/m² of work is left, so this joined cell is the search's own, and may not be the lowest. A lower one would have a higher work, and could have another line-up and dipole.", "The comparison with measurements had each search's own bare slabs and joined cell, so it doesn't test a work that is found this way.", "The comparison with measurements had no search of the whole zone, and took every spin–orbit shift from r²SCAN, so it doesn't test how the edges of LaYO₃ are found here."]}, "run_times": ["structure search with the learned potential PET-MAD and D3 (110 atoms): 228 s on 16 vCPUs (Intel Xeon).", "r²SCAN+rVV10 potentials and edges of a bulk crystal in our DFT code, 2 runs (4 to 20 atoms): 5 to 8 s each on 16 vCPUs (AMD EPYC).", "HSE06 band edges of a bulk crystal in our DFT code (20 atoms): 29 s on 60 vCPUs (AMD EPYC).", "HSE06 band edges of a bulk crystal in our DFT code (4 atoms): 8 s on 16 vCPUs (AMD EPYC).", "r²SCAN+rVV10 relaxation of a slab in our DFT code, 5 runs (40 to 110 atoms): 24 to 396 s each on 16 vCPUs (AMD EPYC).", "r²SCAN+rVV10 single point of a slab in our DFT code, 5 runs (40 to 110 atoms): 30 to 203 s each on 16 vCPUs (AMD EPYC, Intel Xeon).", "r²SCAN+rVV10 single point of the table's slab in our DFT code (70 atoms): 47 s on 16 vCPUs (AMD EPYC).", "HSE06 band edges of LaYO₃, at listed points and over the zone, in our DFT code (20 atoms): 23 s on 16 vCPUs (AMD EPYC).", "HSE06 band edges of CdZnTe₂, at listed points and over the zone, in our DFT code (4 atoms): 14 s on 16 vCPUs (Intel Xeon)."]}